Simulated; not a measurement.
{"formula": "Sr2AuSi2", "space_group": "C2/m", "property": "Bader charges", "method": {"name": "r²SCAN, with Bader's analysis of the density", "program": "our DFT code", "known_error": "In our tests on over 100 crystals, our DFT code's and VASP's mean charges of an element differed by 0.01 e in the median, and by about 0.3 e at most, in perchlorates, where our DFT code's match a calculation with all the electrons."}, "notes": ["Sites are numbered by element in the order of the structure's list, and are given only where an element's atoms differ by 0.05 e or more.", "A Bader charge is not an oxidation state: in a salt it's usually smaller, and in an alloy it also counts how the atoms share the space.", "Our own script averages the atoms' charges, and gives any maximum of the density on a bond between two like atoms of a non-metal or metalloid to those atoms.", "Electrons between the atoms, as in an electride, count as an atom's unless the density has a maximum there.", "The values leave out spin–orbit coupling."], "caution": "The crystal's structure or ground state is in some doubt; see the notes after the results.", "values": {"mean_charges_e": {"Sr": 1.38, "Au": -1.23, "Si": -0.76}, "charges_of_unlike_sites_e": {"Sr1": 1.43, "Sr2": 1.33, "Si1": -0.4, "Si2": -1.12}, "mean_basin_volumes_Å3": {"Sr": 20.1, "Au": 30.7, "Si": 28.9}}, "structure": {"cell": {"a": 11.566, "b": 4.448, "c": 12.009, "beta": 123.55}, "sites": [["Sr", "4i", 0.0647, 0, 0.3475], ["Sr", "4i", 0.2029, 0, 0.0986], ["Au", "4i", 0.2387, 0, 0.6828], ["Si", "4i", 0.3821, 0, 0.4156], ["Si", "4i", 0.5053, 0, 0.1043]], "relaxed_in": "r²SCAN", "starting_structure": "a guess, made by putting other elements into a known structure and scaling its cell"}, "ground_state": {"method": "r²SCAN", "program": "our DFT code", "energy_above_hull_meV_per_atom": 49, "magnetic_order": "none"}, "notes_on_the_results": {"notes": ["The remaining notes are on the crystal's structure and ground state.", "The crystal's relaxation moved far from the starting structure."]}, "run_times": {"this_property": ["Our DFT code, r²SCAN single point with Bader charges (10 atoms, 384 k-points): 13 s on 16 vCPUs (AMD EPYC)."]}}